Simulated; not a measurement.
{"formula": "Ag2SiTe3", "space_group": "P2_1/c", "property": "surface energy and band edges", "of": {"face": "(1 0 -1)", "termination": "Ag, with AgSiTe at 1.24 Å beneath it as cut"}, "method": {"name": "r²SCAN+rVV10 on a slab", "program": "dft"}, "notes": ["The cut isn't flat, but goes round some atoms.", "The slab is bare and stoichiometric. A learned potential (PET-OMat) chose its cut and starting positions, from which r²SCAN+rVV10 relaxed it, with its middle held.", "The values leave out spin–orbit coupling.", "The remaining notes are on the crystal's structure and ground state.", "r²SCAN+rVV10 puts Cu's and Ag's filled d levels too high, so such a compound's gap is typically 0.6 to 1.1 eV too narrow, and can close."], "caution": "Some of these results are doubtful; see the notes after them.", "values": {"surface_energy_J_per_m2": null, "ionisation_energy_eV": null, "electron_affinity_eV": null}, "structure": {"cell": {"a": 7.189, "b": 7.322, "c": 14.756, "beta": 117.59}, "sites": [["Ag", "4e", 0.0135, 0.1513, 0.3485], ["Ag", "4e", 0.2556, 0.5444, 0.763], ["Si", "4e", 0.3373, 0.6533, 0.5019], ["Te", "4e", 0.0153, 0.7381, 0.8479], ["Te", "4e", 0.3362, 0.1955, 0.0232], ["Te", "4e", 0.3885, 0.6933, 0.1614]], "relaxed_in": "r²SCAN+rVV10", "starting_structure": "a guess, made by putting other elements into another crystal's structure, and relaxing or resizing it with learned potentials", "slab": {"atoms": 72, "thickness_A": 21.6, "surface_cell": {"a": 7.32, "b": 13.08, "gamma": 90.0}}}, "ground_state": {"method": "r²SCAN+rVV10", "program": "dft", "energy_above_hull_meV_per_atom": 15, "magnetic_order": "none"}, "notes_on_the_results": {"notes": ["More than 3.5 Å below the face, neighbouring atoms move 0.8 Å against each other as the slab relaxes, so it may no longer be a piece of this crystal. So its figures are unreliable, and none is given as a value.", "The cut breaks 6.3 Ag–Te (2.84 to 2.93 Å) and 2.1 Si–Te (2.56 Å) bonds per nm², besides 4.2 Ag–Ag (2.91 to 2.95 Å) contacts, for the two new faces together."], "on_the_method": {"known_error": "None applies, since it gives no value."}}, "run_times": {"this_property": ["The learned potential PET-OMat, first guess at the structure, which DFT may not use (24 atoms): 8 s on 4 vCPUs (AMD EPYC).", "The learned potential PET-OMat, screening and relaxations of candidate slabs, 3 runs (at most 128 atoms): from 66 s (1 face) to 11 min (15 faces) on 16 vCPUs, summing to 14 min.", "r²SCAN+rVV10 relaxation in a fixed cell, 10 runs (cell with vacuum): from 32 s (24 atoms, 16 k-points, 5 steps) to 6.2 min (72 atoms, 8 k-points, 11 steps) on 16 vCPUs, summing to 23 min.", "r²SCAN+rVV10 single point, 16 runs: from 9 s (24 atoms, 9 k-points, cell with vacuum) to 75 s (48 atoms, 12 k-points, cell with vacuum) on 16 vCPUs, summing to 10 min.", "r²SCAN+rVV10 single point with band energies, 7 runs: from 11 s (24 atoms, 24 k-points, bands at 1 k-point) to 4.7 min (72 atoms, 12 k-points, bands at 17 k-points, cell with vacuum) on 16 vCPUs, summing to 12 min.", "HSE06 single point with band energies (24 atoms, 18 k-points, bands at 5 k-points): 72 s on 32 vCPUs (Intel Xeon).", "HSE06 single point (24 atoms, 18 k-points): 39 s on 32 vCPUs (AMD EPYC).", "HSE06 single point, 3 runs (cell with vacuum): from 78 s (24 atoms, 9 k-points) to 6.9 min (48 atoms, 6 k-points) on 16 vCPUs, summing to 11 min.", "Together these used 20 vCPU-hours.", "These runs were for 5 cuts of its faces together."]}}